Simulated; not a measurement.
{"material": "amorphous Al₅₂Ta₃₅Si₈Ti₅ oxide", "family": "silicate, aluminate and oxynitride glasses", "design": {"Al": 52, "Mg": 0, "Sr": 0, "La": 0, "Y": 0, "Sc": 0, "Ta": 35, "Ti": 5, "nitrogen": 0}, "nominal_atomic_percent": {"Al": 17.84, "Ta": 12.01, "Si": 2.74, "Ti": 1.72, "O": 65.69}, "method": "One small cell of this glass, which a learned potential quenched from the melt. r²SCAN in the DFT code relaxed the atoms without spin, in a cell whose volume the potential had set, and HSE06 was run on the result. A gap lies between a cell's highest filled and lowest empty levels at Γ, so tail and defect states count. The formation energy is from the elements' crystals and O₂ and N₂ molecules, with no correction. The quench is many orders of magnitude faster than any real melt's, and the glass has no hydrogen or pores, so a deposited film may be denser or lighter. This composition may crystallise or unmix when it is really melted.", "check_against_measurements": "None of these values has been checked against measurements.", "atoms_in_the_cell": {"Al": 14, "O": 52, "Si": 2, "Ta": 10, "Ti": 1}, "shows_crystalline_order": false, "formation_energy_ev_per_atom": -3.028, "r2scan_gap_ev": 3.304, "hse06_gap_ev": 4.571, "relaxation": {"converged": true, "steps": 8, "energy_change_ev": -0.234, "largest_force_left_ev_per_angstrom": 0.048}, "structure_from_the_learned_potential": {"cubic_cell_side_angstrom": 10.217, "positions_angstrom": {"Al": [[3.767, 8.428, 2.11], [9.997, 0.773, 8.562], [2.199, 0.921, 0.778], [0.402, 9.125, 5.993], [3.914, 9.553, 6.991], [2.539, 5.501, 0.105], [7.277, 6.507, 7.805], [2.734, 2.684, 3.494], [9.369, 3.841, 7.757], [5.631, 3.007, 2.842], [7.215, 6.086, 3.411], [3.69, 2.371, 6.231], [5.336, 0.669, 4.423], [0.459, 2.588, 5.791]], "O": [[0.881, 6.007, 4.434], [4.296, 5.173, 9.651], [6.543, 4.264, 3.736], [1.996, 9.552, 6.907], [3.4, 7.4, 3.616], [6.772, 1.662, 3.355], [1.789, 6.559, 9.184], [9.716, 3.904, 9.502], [6.145, 5.568, 6.879], [4.189, 0.718, 5.901], [5.1, 8.308, 0.842], [9.516, 2.032, 4.571], [6.178, 0.394, 0.391], [8.041, 2.086, 0.996], [7.451, 8.145, 7.271], [3.638, 1.28, 9.962], [6.197, 2.647, 9.224], [8.475, 7.23, 2.809], [2.161, 2.524, 5.224], [1.015, 7.683, 2.307], [7.893, 3.295, 6.839], [9.104, 10.152, 2.534], [0.822, 9.531, 4.352], [1.182, 5.19, 1.382], [0.681, 7.472, 6.903], [9.387, 10.046, 6.966], [1.91, 2.075, 2.068], [8.853, 5.715, 7.603], [3.66, 2.928, 7.869], [2.951, 9.622, 1.166], [3.508, 8.797, 8.697], [2.373, 3.711, 10.133], [9.334, 7.971, 5.127], [4.384, 8.178, 6.035], [8.186, 5.552, 4.937], [8.129, 0.843, 8.851], [4.344, 1.969, 3.557], [4.98, 3.297, 1.252], [5.14, 3.208, 5.709], [3.384, 6.596, 1.32], [6.733, 0.191, 5.518], [0.416, 9.381, 9.212], [9.749, 3.242, 2.289], [5.538, 10.012, 8.111], [2.924, 4.43, 3.338], [6.445, 5.819, 1.806], [0.099, 2.187, 7.495], [4.833, 9.326, 3.573], [6.683, 6.671, 9.405], [0.2, 4.308, 6.288], [5.962, 6.973, 4.241], [0.711, 1.478, 10.116]], "Si": [[7.139, 1.556, 10.005], [4.734, 7.916, 4.516]], "Ta": [[6.69, 4.218, 5.762], [8.652, 1.736, 2.906], [4.346, 3.133, 9.619], [5.417, 6.424, 0.473], [9.788, 6.137, 5.864], [7.372, 9.949, 7.18], [1.637, 8.251, 8.436], [0.556, 3.341, 0.693], [9.813, 8.49, 3.244], [2.027, 6.03, 2.945]], "Ti": [[4.677, 9.868, 9.884]]}}, "structure_relaxed_by_dft": {"cubic_cell_side_angstrom": 10.217, "positions_angstrom": {"Al": [[3.735, 8.428, 2.147], [9.995, 0.763, 8.55], [2.199, 0.945, 0.788], [0.389, 9.114, 5.978], [3.882, 9.542, 6.991], [2.578, 5.508, 0.123], [7.261, 6.495, 7.794], [2.755, 2.682, 3.48], [9.381, 3.826, 7.719], [5.664, 2.975, 2.825], [7.202, 6.096, 3.412], [3.708, 2.371, 6.229], [5.345, 0.663, 4.444], [0.475, 2.591, 5.761]], "O": [[0.873, 5.955, 4.421], [4.341, 5.193, 9.676], [6.577, 4.251, 3.706], [1.986, 9.522, 6.88], [3.366, 7.413, 3.663], [6.791, 1.626, 3.387], [1.823, 6.607, 9.248], [9.702, 3.879, 9.479], [6.133, 5.521, 6.9], [4.183, 0.706, 5.914], [5.098, 8.348, 0.905], [9.544, 2.009, 4.533], [6.15, 0.41, 0.368], [7.967, 2.125, 1.002], [7.431, 8.104, 7.169], [3.636, 1.288, 9.958], [6.17, 2.622, 9.185], [8.433, 7.272, 2.834], [2.185, 2.513, 5.208], [1.016, 7.702, 2.328], [7.914, 3.272, 6.798], [9.147, 10.208, 2.449], [0.738, 9.587, 4.343], [1.209, 5.184, 1.399], [0.631, 7.478, 6.951], [9.378, 10.012, 6.999], [1.911, 2.111, 2.058], [8.838, 5.694, 7.587], [3.683, 2.922, 7.864], [2.96, 9.647, 1.19], [3.481, 8.86, 8.696], [2.392, 3.724, 10.109], [9.386, 7.93, 5.091], [4.389, 8.163, 6.07], [8.18, 5.558, 4.959], [8.137, 0.852, 8.868], [4.359, 1.953, 3.555], [4.991, 3.238, 1.248], [5.182, 3.166, 5.7], [3.398, 6.604, 1.354], [6.725, 0.164, 5.568], [0.45, 9.397, 9.251], [9.736, 3.247, 2.244], [5.57, 9.987, 8.125], [2.943, 4.436, 3.352], [6.415, 5.839, 1.787], [0.113, 2.171, 7.47], [4.829, 9.31, 3.614], [6.686, 6.739, 9.393], [0.191, 4.303, 6.254], [5.915, 6.923, 4.265], [0.712, 1.512, 10.111]], "Si": [[7.128, 1.569, 9.99], [4.722, 7.905, 4.548]], "Ta": [[6.7, 4.202, 5.758], [8.66, 1.739, 2.886], [4.349, 3.155, 9.619], [5.426, 6.49, 0.467], [9.768, 6.147, 5.86], [7.364, 9.91, 7.203], [1.627, 8.257, 8.443], [0.555, 3.361, 0.67], [9.811, 8.517, 3.197], [2.035, 6.02, 2.97]], "Ti": [[4.664, 9.875, 9.934]]}}, "run_times": ["a learned potential's quench at 7 K/ps in LAMMPS, 4 melts to a run, 4 runs (397 to 402 atoms): 3,673 to 4,606 s each on 4 vCPUs (AMD EPYC).", "a learned potential's quench of 6 small cells in LAMMPS (79 atoms): 196 s on 4 vCPUs (AMD EPYC).", "r²SCAN relaxation, 6 runs (79 to 82 atoms): 37 to 93 s each on 16 vCPUs (AMD EPYC, Intel Xeon).", "r²SCAN single point, 6 runs (79 to 82 atoms): 8 to 12 s each on 16 vCPUs (AMD EPYC, Intel Xeon).", "HSE06 single point, 6 runs (79 to 82 atoms): 16 to 35 s each on 16 vCPUs (AMD EPYC, Intel Xeon)."]}